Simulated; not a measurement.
{"material": "Pm-3m RbAu(110) on P6₃mc InN(11-20)", "family": "junctions of semiconductors and insulators", "design": {"substrate": "InN", "film": "RbAu", "fit": 1}, "method": "One abrupt interface between two stoichiometric slabs in vacuum, at 0 K, with the film strained to the substrate. Indices are on the axes of each space group's standard setting. Each crystal was relaxed beforehand in r²SCAN+rVV10 in VASP. The learned potential PET-MAD ranked its faces and endings, and with D3 chose the arrangement, and but for magnetic metals and some other magnets set the film's thinning and inner displacements and each slab's far face, which DFT holds as they are. r²SCAN+rVV10 in our DFT code (PAW, 480 eV, dipole correction) relaxed up to 6 Å on each side of the interface, and the same atoms of each slab alone, for up to three pairs of endings. The values are those of the pair with the highest work of separation less the cost of its two cuts, which is the potential's less what the bare slabs gain in DFT. Band edges are those of the unstrained bulk crystals in HSE06, plus any spin–orbit shift from r²SCAN in VASP, lined up by the atoms' potentials in each slab's middle, and followed to the interface along any field there.", "check_against_measurements": {"summary": "The valence offsets were compared with published measurements on 103 pairs, whatever face was measured, and the conduction offsets on 40, many of them derived from measured gaps. They were 0.91 and 0.93 eV off (root mean square). Half of the valence offsets were within 0.38 eV, but 19 missed by over 1 eV, and the worst by 3.9 eV. Sorted afterwards, those with a face that is said to be made neutral by a partly filled plane, or with a warning of a field, did no better than predicting no change, and those with a gap of over 6 eV were about 1.2 eV off. The work and the dipole are unchecked. About a fifth of the library was added after this comparison: most of its magnets, ordered alloys and semimetals, every crystal of over 24 atoms, and those with Pr, Nd or a noble gas.", "properties": {"valence offset": {"bar": "missed, with a mean error in a change of 0.92 eV, against a bar of 0.35 and 1.76 for predicting no change", "least_change_taken_as_resolved": "0.95 eV"}, "conduction offset": {"bar": "missed, with a mean error in a change of 0.70 eV, against a bar of 0.35 and 1.42 for predicting no change", "least_change_taken_as_resolved": "0.95 eV"}}}, "warnings": ["Nothing tests how far the two crystals would react in time, or whether this interface could be grown. Other faces, endings or oxygen contents can give very different values."], "caution": "Some of these results are doubtful; see the notes after them.", "substrate": {"formula": "InN", "space_group": "P6_3mc", "lattice_lengths_A": [3.54, 3.54, 5.723], "face": "(11-20)", "cells_in_the_ending": 1, "outer_planes_before_relaxing": "In₂N₂, In₂N₂ at 1.8 Å", "on_the_relaxed_bare_face": "each element's outermost atom lies at a depth of 0.0 Å for N and 0.2 Å for In", "hse06_gap_eV": 0.68, "r2scan_rvv10_gap_without_spin_orbit_coupling_eV": 0.04, "spin_orbit_coupling_included": true, "bare_ionisation_energy_eV": 5.96, "bare_electron_affinity_eV": 5.27}, "film": {"formula": "RbAu", "space_group": "Pm-3m", "lattice_lengths_A": [4.047, 4.047, 4.047], "face": "(110)", "cells_in_the_ending": 1, "outer_planes_before_relaxing": "RbAu, RbAu at 2.9 Å", "on_the_relaxed_bare_face": "each element's outermost atom lies at a depth of 0.0 Å for Rb and 0.2 Å for Au", "note": "The lattice lengths are the unstrained crystal's, and the bare levels the strained film's.", "hse06_gap_eV": 0.18, "r2scan_rvv10_gap_without_spin_orbit_coupling_eV": 0.38, "spin_orbit_coupling_included": true, "bare_ionisation_energy_eV": 2.86, "bare_electron_affinity_eV": 2.68}, "fit": "3 cells of RbAu(110) on 2 of InN(11-20), with [1-10] along [0001], in 70.2 Å² and 152 atoms; the film is strained by +1.0% and +0.0% in the plane and −0.2% along its normal", "values": {"valence_offset_eV": 1.26, "conduction_offset_eV": 0.76, "work_of_separation_J_per_m2": 0.73, "shortest_distance_across_A": 2.44, "interface_dipole_eV": -1.83, "alignment": "a broken gap (type III), with the lower conduction edge in InN and the higher valence edge in RbAu"}, "standard_errors": {"valence_offset_eV": 0.2, "conduction_offset_eV": 0.2, "interface_dipole_eV": 0.2}, "definitions": {"valence_offset_eV": "The film's valence edge less the substrate's.", "conduction_offset_eV": "The film's conduction edge less the substrate's.", "work_of_separation_J_per_m2": "The energy to part the interface into two relaxed slabs, with the film still strained.", "shortest_distance_across_A": "The shortest distance between an atom of the substrate and one of the film.", "interface_dipole_eV": "How far joining raises the film's levels against the substrate's, from where a common vacuum level puts them.", "standard_errors": "Rough allowances for tied endings, a field in a slab, charge in r²SCAN's bands or a semimetal's gap on the k-mesh. They aren't statistical, and leave out the method's own error."}, "search": ["the learned potential PET-MAD, with D3's dispersion, relaxed 32 placings, and has a work of separation of 0.72 J/m² for this one", "InN ends, before relaxing and in one cell of its face, in In₂N₂, In₂N₂ at 1.8 Å", "RbAu ends, before relaxing and in one cell of its face, in RbAu, RbAu at 2.9 Å"], "other_endings": [], "bonding": "shortest distance across 2.44 Å (Au–N, the film's atom first); contacts within 1.17 times their covalent radii and 0.7 Å of both atoms' shortest: Au–In 4.3 per nm² at 2.75–2.79 Å, Rb–N 4.3 per nm² at 2.89–3.14 Å, Rb–In 2.8 per nm² at 3.27–3.32 Å", "structure": {"cell_A": [[5.723, 0.0, 0.0], [0.0, 12.264, 0.0], [0.0, 0.0, 57.6]], "symbols": "In In N N In In N N In In N N In In N N In In N N In In N N In In N N In In N N In In N N In In N N In In N N In In N N In In N N In In N N In In N N In In N N In In N N In In N N In In N N In In N N In In N N In In N N In In N N In In N N In In N N In In N N Rb Au Rb Au Rb Au Rb Au Rb Au Rb Au Rb Au Rb Au Rb Au Rb Au Rb Au Rb Au Rb Au Rb Au Rb Au Rb Au Rb Au Rb Au Rb Au Rb Au Rb Au Rb Au Rb Au Rb Au", "substrate_atoms": 104, "positions_from_the_learned_potential_A": [[5.6, 3.88, 7.18], [2.74, 2.25, 7.18], [3.57, 4.13, 6.94], [0.71, 2.0, 6.93], [0.01, 0.99, 8.68], [2.87, 5.14, 8.69], [3.57, 1.03, 8.73], [0.71, 5.1, 8.73], [0.0, 4.08, 10.52], [2.87, 2.05, 10.52], [3.56, 4.1, 10.49], [0.7, 2.03, 10.49], [0.01, 1.02, 12.27], [2.87, 5.11, 12.27], [3.57, 1.02, 12.27], [0.7, 5.11, 12.27], [0.01, 4.09, 14.04], [2.87, 2.04, 14.04], [3.57, 4.09, 14.04], [0.7, 2.04, 14.04], [0.01, 1.02, 15.81], [2.87, 5.11, 15.81], [3.57, 1.02, 15.81], [0.7, 5.11, 15.81], [0.01, 4.09, 17.58], [2.87, 2.04, 17.58], [3.57, 4.09, 17.58], [0.7, 2.04, 17.58], [0.01, 1.02, 19.35], [2.87, 5.11, 19.35], [3.57, 1.02, 19.35], [0.7, 5.11, 19.35], [0.01, 4.09, 21.12], [2.87, 2.04, 21.12], [3.57, 4.09, 21.12], [0.7, 2.04, 21.12], [0.01, 1.02, 22.89], [2.87, 5.11, 22.89], [3.57, 1.02, 22.89], [0.7, 5.11, 22.89], [5.71, 4.05, 24.56], [2.86, 2.01, 24.68], [3.55, 4.06, 24.66], [0.69, 2.02, 24.68], [5.71, 0.95, 26.44], [2.86, 5.13, 26.44], [3.53, 1.02, 26.53], [0.71, 5.14, 26.3], [5.57, 3.85, 27.69], [2.7, 2.19, 28.17], [3.58, 4.13, 28.19], [0.61, 2.01, 28.21], [5.6, 10.01, 7.18], [2.74, 8.38, 7.18], [3.57, 10.26, 6.94], [0.71, 8.13, 6.93], [0.01, 7.13, 8.68], [2.87, 11.27, 8.69], [3.57, 7.16, 8.73], [0.71, 11.23, 8.73], [0.0, 10.21, 10.52], [2.87, 8.19, 10.52], [3.56, 10.23, 10.49], [0.7, 8.16, 10.49], [0.01, 7.15, 12.27], [2.87, 11.24, 12.27], [3.57, 7.15, 12.27], [0.7, 11.24, 12.27], [0.01, 10.22, 14.04], [2.87, 8.18, 14.04], [3.57, 10.22, 14.04], [0.7, 8.18, 14.04], [0.01, 7.15, 15.81], [2.87, 11.24, 15.81], [3.57, 7.15, 15.81], [0.7, 11.24, 15.81], [0.01, 10.22, 17.58], [2.87, 8.18, 17.58], [3.57, 10.22, 17.58], [0.7, 8.18, 17.58], [0.01, 7.15, 19.35], [2.87, 11.24, 19.35], [3.57, 7.15, 19.35], [0.7, 11.24, 19.35], [0.01, 10.22, 21.12], [2.87, 8.18, 21.12], [3.57, 10.22, 21.12], [0.7, 8.18, 21.12], [0.01, 7.15, 22.89], [2.87, 11.24, 22.89], [3.57, 7.15, 22.89], [0.7, 11.24, 22.89], [0.01, 10.2, 24.63], [2.87, 8.19, 24.65], [3.56, 10.24, 24.68], [0.7, 8.17, 24.65], [5.71, 7.17, 26.43], [2.91, 11.22, 26.52], [3.55, 7.16, 26.43], [0.74, 11.23, 26.39], [0.05, 10.12, 28.08], [2.77, 8.18, 28.16], [3.65, 10.17, 28.3], [0.67, 8.11, 28.19], [2.33, 0.3, 50.67], [5.18, 2.35, 50.47], [5.19, 0.3, 47.74], [2.33, 2.35, 47.82], [2.33, 0.3, 44.94], [5.19, 2.35, 44.94], [5.19, 0.3, 42.08], [2.33, 2.35, 42.08], [2.33, 0.3, 39.23], [5.19, 2.35, 39.23], [5.19, 0.3, 36.37], [2.33, 2.35, 36.37], [2.29, 0.22, 33.5], [5.17, 2.32, 33.56], [5.22, 0.53, 30.52], [2.45, 2.25, 30.94], [2.33, 4.39, 50.67], [5.18, 6.43, 50.47], [5.19, 4.39, 47.74], [2.33, 6.43, 47.82], [2.33, 4.39, 44.94], [5.19, 6.43, 44.94], [5.19, 4.39, 42.08], [2.33, 6.43, 42.08], [2.33, 4.39, 39.23], [5.19, 6.43, 39.23], [5.19, 4.39, 36.37], [2.33, 6.43, 36.37], [2.32, 4.41, 33.58], [5.2, 6.44, 33.66], [5.09, 4.43, 30.86], [2.58, 6.64, 30.47], [2.33, 8.47, 50.67], [5.18, 10.52, 50.47], [5.19, 8.47, 47.74], [2.33, 10.52, 47.82], [2.33, 8.48, 44.94], [5.19, 10.52, 44.94], [5.19, 8.48, 42.08], [2.33, 10.52, 42.08], [2.33, 8.48, 39.23], [5.19, 10.52, 39.23], [5.19, 8.48, 36.37], [2.33, 10.52, 36.37], [2.37, 8.51, 33.47], [5.18, 10.56, 33.53], [5.39, 8.37, 30.86], [2.03, 10.82, 29.84]], "relaxed_positions_A": [[5.6, 3.88, 7.18], [2.74, 2.25, 7.18], [3.57, 4.13, 6.94], [0.71, 2.0, 6.93], [0.01, 0.99, 8.68], [2.87, 5.14, 8.69], [3.57, 1.03, 8.73], [0.71, 5.1, 8.73], [0.0, 4.08, 10.52], [2.87, 2.05, 10.52], [3.56, 4.1, 10.49], [0.7, 2.03, 10.49], [0.01, 1.02, 12.27], [2.87, 5.11, 12.27], [3.57, 1.02, 12.27], [0.7, 5.11, 12.27], [0.01, 4.09, 14.04], [2.87, 2.04, 14.04], [3.57, 4.09, 14.04], [0.7, 2.04, 14.04], [0.01, 1.02, 15.81], [2.87, 5.11, 15.81], [3.57, 1.02, 15.81], [0.7, 5.11, 15.81], [0.01, 4.09, 17.58], [2.87, 2.04, 17.58], [3.57, 4.09, 17.58], [0.7, 2.04, 17.58], [0.01, 1.02, 19.35], [2.87, 5.11, 19.35], [3.57, 1.02, 19.35], [0.7, 5.11, 19.35], [0.01, 4.09, 21.12], [2.87, 2.04, 21.12], [3.57, 4.09, 21.12], [0.7, 2.04, 21.12], [0.01, 1.02, 22.89], [2.87, 5.11, 22.89], [3.57, 1.02, 22.89], [0.7, 5.11, 22.89], [5.71, 4.06, 24.57], [2.86, 2.01, 24.69], [3.55, 4.06, 24.65], [0.69, 2.02, 24.67], [5.71, 0.96, 26.45], [2.86, 5.14, 26.43], [3.53, 1.02, 26.53], [0.71, 5.14, 26.31], [5.56, 3.87, 27.71], [2.69, 2.2, 28.17], [3.57, 4.14, 28.19], [0.6, 2.01, 28.22], [5.6, 10.01, 7.18], [2.74, 8.38, 7.18], [3.57, 10.26, 6.94], [0.71, 8.13, 6.93], [0.01, 7.13, 8.68], [2.87, 11.27, 8.69], [3.57, 7.16, 8.73], [0.71, 11.23, 8.73], [0.0, 10.21, 10.52], [2.87, 8.19, 10.52], [3.56, 10.23, 10.49], [0.7, 8.16, 10.49], [0.01, 7.15, 12.27], [2.87, 11.24, 12.27], [3.57, 7.15, 12.27], [0.7, 11.24, 12.27], [0.01, 10.22, 14.04], [2.87, 8.18, 14.04], [3.57, 10.22, 14.04], [0.7, 8.18, 14.04], [0.01, 7.15, 15.81], [2.87, 11.24, 15.81], [3.57, 7.15, 15.81], [0.7, 11.24, 15.81], [0.01, 10.22, 17.58], [2.87, 8.18, 17.58], [3.57, 10.22, 17.58], [0.7, 8.18, 17.58], [0.01, 7.15, 19.35], [2.87, 11.24, 19.35], [3.57, 7.15, 19.35], [0.7, 11.24, 19.35], [0.01, 10.22, 21.12], [2.87, 8.18, 21.12], [3.57, 10.22, 21.12], [0.7, 8.18, 21.12], [0.01, 7.15, 22.89], [2.87, 11.24, 22.89], [3.57, 7.15, 22.89], [0.7, 11.24, 22.89], [0.01, 10.21, 24.64], [2.87, 8.19, 24.66], [3.56, 10.24, 24.68], [0.7, 8.17, 24.64], [5.71, 7.17, 26.43], [2.91, 11.21, 26.52], [3.55, 7.16, 26.43], [0.75, 11.23, 26.39], [0.06, 10.12, 28.09], [2.78, 8.19, 28.17], [3.67, 10.15, 28.27], [0.68, 8.11, 28.19], [2.35, 0.28, 50.69], [5.21, 2.33, 50.49], [5.21, 0.28, 47.76], [2.35, 2.33, 47.84], [2.35, 0.29, 44.96], [5.21, 2.33, 44.96], [5.21, 0.29, 42.11], [2.35, 2.33, 42.11], [2.35, 0.29, 39.25], [5.21, 2.33, 39.25], [5.21, 0.29, 36.39], [2.35, 2.33, 36.39], [2.31, 0.2, 33.52], [5.22, 2.3, 33.55], [5.16, 0.51, 30.52], [2.39, 2.27, 30.94], [2.35, 4.37, 50.69], [5.21, 6.42, 50.49], [5.21, 4.37, 47.76], [2.35, 6.42, 47.84], [2.35, 4.37, 44.96], [5.21, 6.42, 44.96], [5.21, 4.37, 42.11], [2.35, 6.42, 42.11], [2.35, 4.37, 39.25], [5.21, 6.42, 39.25], [5.21, 4.37, 36.39], [2.35, 6.42, 36.39], [2.35, 4.4, 33.62], [5.23, 6.42, 33.68], [5.13, 4.42, 30.9], [2.6, 6.57, 30.43], [2.35, 8.46, 50.69], [5.21, 10.51, 50.49], [5.21, 8.46, 47.76], [2.35, 10.51, 47.84], [2.35, 8.46, 44.96], [5.21, 10.51, 44.96], [5.21, 8.46, 42.11], [2.35, 10.51, 42.11], [2.35, 8.46, 39.25], [5.21, 10.51, 39.25], [5.21, 8.46, 36.39], [2.35, 10.51, 36.39], [2.37, 8.5, 33.48], [5.17, 10.54, 33.57], [5.41, 8.36, 30.89], [2.0, 10.83, 29.91]], "largest_force_eV_per_A": 0.048}, "notes_on_the_results": {"warnings": ["r²SCAN all but closes InN's gap, so its edges are less sure.", "In r²SCAN's narrower gaps the two crystals' bands overlap, so charge that passes between them may make the offsets too small."]}, "run_times": ["structure search with the learned potential PET-MAD and D3 (152 atoms): 195 s on 16 vCPUs (AMD EPYC).", "r²SCAN+rVV10 potentials and edges of a bulk crystal in our DFT code, 2 runs (2 to 4 atoms): 3 to 4 s each on 16 vCPUs (AMD EPYC).", "HSE06 band edges of a bulk crystal in our DFT code, 2 runs (2 to 4 atoms): 4 to 6 s each on 16 vCPUs (AMD EPYC).", "r²SCAN+rVV10 relaxation of a slab in our DFT code, 3 runs (48 to 152 atoms): 72 to 684 s each on 16 vCPUs (Intel Xeon).", "r²SCAN+rVV10 single point of a slab in our DFT code, 3 runs (48 to 152 atoms): 21 to 260 s each on 16 vCPUs (Intel Xeon)."]}